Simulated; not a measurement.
{"formula": "Ni6AgAl", "space_group": "P4/mmm", "property": "orbital make-up of the electronic states", "method": {"name": "r²SCAN, with Löwdin's projections of the states", "program": "our DFT code", "known_error": "In our tests on 61 crystals, our DFT code and VASP agreed within 0.05 eV on a centre and 1 point on a share nine times in ten, but another choice of orbitals often changes a share by 10 to 60% of itself, and typically moves a centre by 0.1 eV, or by 0.3 for an early metal's d and 0.7 for a metal's p."}, "notes": ["Our DFT code projects the states on free atoms' orbitals, made orthogonal by Löwdin's method, and our own script averages over energy, so counts and shares are approximate.", "A shell's centre is the mean energy of the middle 80% of its filled states, over all its element's atoms, and its marks are the means around their 10% and 90% points. Its count includes its share of the bonds, so a formally empty shell has one too.", "Energies are from the Fermi level, and states are counted down to −12 eV, or −17 for Al 3p. A shell may have gaps between its marks, so its centre is a mean and needn't be a level. Weight in a distant band can pull a mark far out, and the centre too.", "Densities of states are of both spins, and are converged to about 5%, except beside narrow peaks and in dips. Those at the Fermi level are averaged over about 0.1 eV, so beside a steep edge they take in its tail.", "The rest of the states lies in shells that aren't named, such as most elements' outer s, or in no orbital, as between the atoms. Most metals' empty p shells aren't projected on, so their neighbours' counts and shares take in part of that weight.", "The remaining notes are on the crystal's structure and ground state.", "r²SCAN can give a metal moments that are too large, or that the real one lacks, and can choose the wrong order."], "values": {"filled_shells": {"Ni 3d": {"electrons_per_atom": 8.9, "centre_eV": -1.89, "lower_mark_eV": -3.8, "upper_mark_eV": -0.6}, "Ag 4d": {"electrons_per_atom": 9.8, "centre_eV": -5.41, "lower_mark_eV": -6.2, "upper_mark_eV": -2.7}, "Al 3p": {"electrons_per_atom": 2.5, "centre_eV": -4.29, "lower_mark_eV": -7.2, "upper_mark_eV": -1.7}}, "states_at_the_fermi_level_per_eV_per_atom": 0.71, "mean_states_per_eV_per_atom_in_ranges_from_the_fermi_level": {"−1.5 to 0 eV": 2.03, "−0.3 to 0 eV": 0.84, "0 to 0.3 eV": 0.82, "0 to 1.5 eV": 0.47}, "shares_at_the_fermi_level_percent": {"Ni 3d": 80, "Ag 4d": 3, "Al 3p": 3, "the rest": 14}, "states_at_the_fermi_level_per_eV_per_atom_of_its_element": {"Ni 3d": 0.76, "Ag 4d": 0.17, "Al 3p": 0.16}}, "structure": {"cell": {"a": 3.591, "c": 7.177}, "sites": [["Ni", "1a", 0, 0, 0], ["Ni", "1b", 0, 0, 0.5], ["Ni", "4i", 0, 0.5, 0.2612], ["Ag", "1c", 0.5, 0.5, 0], ["Al", "1d", 0.5, 0.5, 0.5]], "relaxed_in": "r²SCAN", "starting_structure": "a guess, made by putting other elements into a known structure and scaling its cell"}, "ground_state": {"method": "r²SCAN", "program": "our DFT code", "energy_above_hull_meV_per_atom": 151, "magnetic_order": "ferromagnetic"}, "notes_on_the_results": {"notes": ["Within 1.5 eV of the Fermi level the density of states, per eV and atom and averaged over about 0.1 eV, is highest (2.87) at −1.40 eV. It stays above half of that from −2.93 to −0.53 eV, which reaches beyond those 1.5 eV. Within 1.5 eV of the Fermi level it is lowest (0.26) at +1.20 eV."]}, "run_times": {"this_property": ["Our DFT code, r²SCAN single point with density of states (8 atoms, 500 k-points, 2,916-point k-mesh for the density of states, spin-polarised): 35 s on 16 vCPUs (AMD EPYC)."]}}